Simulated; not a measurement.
{"formula": "Ca3Zn(SeO3)4", "space_group": "I4_1/a", "property": "effective masses", "method": {"name": "r²SCAN without spin–orbit coupling or phonons, as the bare bands' conductivity masses, averaged over each edge's carriers at 300 K", "program": "The DFT code and BoltzTraP2 26.3.1", "known_error": "We have no test on bands as narrow as its holes', whose masses depend strongly on the functional, and whose real carriers often hop as small polarons, while in our tests the electrons' masses of 12 semiconductors were 8% off HSE06's."}, "notes": ["A carrier's mass is the harmonic mean over directions.", "The distance to the next band is the least at one k-point, among the states within 0.1 eV of the edge.", "A density-of-states mass gives the effective density of states at 300 K, and can lie under the conductivity mass where a band isn't parabolic.", "The remaining notes are on the crystal's structure and ground state.", "The gap in r²SCAN is typically 20 to 30% too narrow, by our tests."], "values": {"electron_mass_mₑ": 2.6, "electron_masses_by_direction_mₑ": {"in the ab plane": 2.3, "along c": 3.5}, "electron_density_of_states_mass_mₑ": 2.2, "effective_density_of_conduction_states_at_300_K_per_cm3": 8.5e+19, "conduction_bottom_at": "Γ", "distance_to_the_next_conduction_band_eV": 0.04, "hole_mass_mₑ": 4.8, "hole_masses_by_direction_mₑ": {"in the ab plane": 3.6, "along c": 15}, "hole_density_of_states_mass_mₑ": 6.0, "effective_density_of_valence_states_at_300_K_per_cm3": 3.7e+20, "valence_top_at": "Γ", "distance_to_the_next_valence_band_eV": 0.0}, "structure": {"origin_choice": 2, "cell": {"a": 7.559, "c": 22.613}, "sites": [["Ca", "4a", 0, 0.25, 0.125], ["Ca", "8e", 0, 0.25, 0.3006], ["Zn", "4b", 0, 0.25, 0.625], ["Se", "16f", 0.1673, 0.0699, 0.4413], ["O", "16f", 0.0833, 0.4454, 0.8753], ["O", "16f", 0.0974, 0.0623, 0.6751], ["O", "16f", 0.129, 0.3959, 0.0306]], "relaxed_in": "r²SCAN", "starting_structure": "a guess, made by putting other elements into another crystal's structure, and relaxing or resizing it with learned potentials"}, "ground_state": {"method": "r²SCAN", "program": "dft", "energy_above_hull_meV_per_atom": 0, "magnetic_order": "none"}, "notes_on_the_results": {"notes": ["Two bands meet at the valence top, to within 5 meV."]}, "run_times": {"this_property": ["r²SCAN single point with band energies, 5 runs (40 atoms, 3×3×3 k-mesh): from 20 s (bands at 21 k-points) to 1.8 min (bands at 320 k-points) on 16 vCPUs (AMD EPYC), summing to 5.1 min.", "BoltzTraP2, band interpolation and Boltzmann transport (40 atoms, 13 bands, 185 irreducible k-points): 4 s on 4 vCPUs (AMD EPYC).", "Together these used 82 vCPU-minutes."]}}